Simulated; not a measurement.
{"formula": "La5Rh4Si10", "space_group": "P4/mbm", "property": "Bader charges", "method": {"name": "r²SCAN, with Bader's analysis of the density", "program": "our DFT code", "known_error": "In our tests on over 100 crystals, our DFT code's and VASP's mean charges of an element differed by 0.01 e in the median, and by about 0.3 e at most, in perchlorates, where our DFT code's match a calculation with all the electrons."}, "notes": ["Sites are numbered by element in the order of the structure's list, and are given only where an element's atoms differ by 0.05 e or more.", "A Bader charge is not an oxidation state: in a salt it's usually smaller, and in an alloy it also counts how the atoms share the space.", "Our own script averages the atoms' charges, and gives any maximum of the density on a bond between two like atoms of a non-metal or metalloid to those atoms.", "Electrons between the atoms, as in an electride, count as an atom's unless the density has a maximum there."], "values": {"mean_charges_e": {"La": 1.46, "Rh": -1.12, "Si": -0.28}, "charges_of_unlike_sites_e": {"La1": 1.49, "La2": 1.49, "La3": 1.42, "Si1": -0.66, "Si2": -0.23, "Si3": -0.15}, "mean_basin_volumes_Å3": {"La": 20.6, "Rh": 20.2, "Si": 18.9}}, "structure": {"cell": {"a": 12.974, "c": 4.43}, "sites": [["La", "2a", 0, 0, 0], ["La", "4h", 0.1105, 0.6105, 0.5], ["La", "4h", 0.3204, 0.8204, 0.5], ["Rh", "8i", 0.022, 0.2425, 0], ["Si", "4g", 0.4336, 0.9336, 0], ["Si", "8i", 0.1579, 0.7972, 0], ["Si", "8j", -0.0109, 0.1665, 0.5]], "relaxed_in": "r²SCAN", "starting_structure": "a guess, made by putting other elements into a known structure and scaling its cell"}, "ground_state": {"method": "r²SCAN", "program": "our DFT code", "energy_above_hull_meV_per_atom": 160, "magnetic_order": "none"}, "run_times": {"this_property": ["Our DFT code, r²SCAN single point with Bader charges (38 atoms, 112 k-points): 55 s on 16 vCPUs (Intel Xeon)."]}}